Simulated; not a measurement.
{"series": "The size of Sb on a site of Ga in crystals with a gap, at the charge 0", "what_changes": "the host", "about": "These values are gathered from the members' own records, and the series may have further members that aren't given here. A pair of members is compared in the methods that have both. The methods disagree on it if two put it in opposite orders, each by more than any stated margin, and it's otherwise too close to tell if one is within that margin. Signs are counted likewise. A percentage is null where the mean size is within the margin. Agreement between methods doesn't show that they're right.", "quantities": [{"quantity": "the relaxation volume, in Å³", "methods_and_checks": ["Plane-wave PAW DFT, from supercells' stresses, with each method on its own lattice. Against measurements, and as a share of their mean size, HSE06 missed the volumes of 12 dopants in Si, Ge, GaAs and diamond by 20% on average, the pressure shifts of 16 levels in Si, Ge, GaAs and InP by 19%, and the traceless dipoles of 6 defects in Si and diamond by 26%, with every clear sign right. Most of those levels' shifts are largely the band's own. No other host was checked, and so no oxide or nitride."], "members": [{"member": "crystalline InGaZnO4 with Ga and Zn ordered", "HSE06": 13.0, "DD-r²SCAN": 11.9, "r²SCAN": 12.3}, {"member": "wurtzite GaN", "HSE06": 11.3, "DD-r²SCAN": 11.3, "HSEsol": 11.0}, {"member": "zinc-blende GaAs", "HSE06": 21.1, "DD-r²SCAN": 21.3, "r²SCAN": 21.8}, {"member": "zinc-blende GaP", "HSE06": 18.0, "DD-r²SCAN": 18.1, "r²SCAN": 18.3}, {"member": "zinc-blende GaSb", "HSE06": 24.1, "DD-r²SCAN": 24.8, "r²SCAN": 25.5}, {"member": "β-Ga2O3", "HSE06": 15.3, "DD-r²SCAN": 14.9, "r²SCAN": 15.1}], "agreement": {"margin": 0.7, "all methods": {"on_each_member's_sign": {"agree": 6, "disagree": 0}, "on_each_pair's_order": {"agree": 14, "disagree": 0, "too_close_to_tell": 1}}, "DD-r²SCAN against HSE06": {"on_each_member's_sign": {"agree": 6, "disagree": 0}, "on_each_pair's_order": {"agree": 14, "disagree": 0, "too_close_to_tell": 1}, "mean_difference": -0.0833, "mean_absolute_difference_as_percent_of_the_mean_size": 2.4, "mean_absolute_difference_in_changes_between_members_as_percent_of_their_mean_size": 12.0}, "r²SCAN against HSE06": {"on_each_member's_sign": {"agree": 5, "disagree": 0}, "on_each_pair's_order": {"agree": 10, "disagree": 0}, "mean_difference": 0.3, "mean_absolute_difference_as_percent_of_the_mean_size": 3.6, "mean_absolute_difference_in_changes_between_members_as_percent_of_their_mean_size": 18.2}}}]}